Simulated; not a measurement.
{"property": "how strain changes a point defect's energies", "host": "4H-SiC", "formula": "SiC", "defect": "an interstitial Fe", "symbol": "Fe_i", "method": "Plane-wave PAW DFT, in a supercell of 400 sites with one k-point at Γ, Gaussian smearing of 0.01 eV and no symmetry, at 0 K and without vibrations, dispersion or spin–orbit coupling. Each charge starts from its own lowest site, structure and spin, which a search of many sites, rebonded shapes and random moves had found in r²SCAN and HSE06, without strain. HSE06 relaxed the atoms to 0.005 eV/Å without strain, and to 0.01 at each strain of the series. DD-r²SCAN and r²SCAN each moved the atoms again, without strain. Each method has its own lattice and elastic constants, and its cutoff's middle is 390 eV in HSE06, 570 eV in DD-r²SCAN and 570 eV in r²SCAN. DD-r²SCAN is a dielectric-dependent global hybrid on r²SCAN, whose 15.1% of exact exchange is the inverse of r²SCAN's optical permittivity. G₀W₀ gives only the slope of the host's gap, on r²SCAN's orbitals and lattice and among 6×6×2 k-points. Each relaxed cell was searched for lower electronic states, with an open shell's net spin held. A strained one starts from the unstrained structure and magnetic order, so another form may come lower under strain. Dipoles come from the stress less the perfect supercell's, averaged over the defect's own symmetry. Charged formation energies have Kumagai and Oba's correction, with r²SCAN's static permittivity and its slope in the strain. Their dipoles take the band edge's own slope, in place of the program's estimated offset.", "known_error": "Against measurements, and as a share of their mean size, HSE06 missed the volumes of 12 dopants in Si, Ge, GaAs and diamond by 20% on average, the pressure shifts of 16 levels in Si, Ge, GaAs and InP by 19%, and the traceless dipoles of 6 defects in Si and diamond by 26%, with every clear sign right. Most of those levels' shifts are largely the band's own. No other host was checked, and so no oxide or nitride.", "definitions": "Strain and stress are positive in tension. The conventional cell's a lies along x and its b in the plane of x and y, and tensors are listed as xx, yy, zz, yz, xz and xy. The elastic dipole is minus the formation energy's slope in the strain, with the atoms' chemical potentials fixed. The relaxation volume is that energy's slope in the pressure, where 1 Å³ is 6.24 meV/GPa. It's the crystal's change of volume at a fixed number of sites. An atom's listed neighbours are only its nearest, and may leave out bonds that are over about a tenth longer. A charged defect's values depend on where its electrons go, and have the Fermi level tied to the valence band's top unless they name the conduction band. Where a strain splits either edge, dipoles and slopes take its mean, while the series takes the highest valence state and the lowest conduction one. Under biaxial strain the crystal is a film on the named plane with a free face, and under uniaxial stress a bar along the named direction with free sides, both by linear elasticity. The values hold only for the printed form and its copies under the host's symmetry. Any form on an unlike site or along an unlike bond (basal instead of along c, or the reverse) wasn't strained, though it can lie close in energy and have slopes of the other sign.", "notes": ["By the search it can also take the charge -2 and -1, at which it wasn't strained."], "host_crystal": {"space_group": "P6_3mc", "a_b_c_Å": {"HSE06": [3.073, 3.073, 10.056], "DD-r²SCAN": [3.069, 3.069, 10.048], "r²SCAN": [3.078, 3.078, 10.077]}, "volume_per_atom_Å3": {"HSE06": 10.28, "DD-r²SCAN": 10.25, "r²SCAN": 10.33}, "bulk_modulus_GPa": {"HSE06": 233, "DD-r²SCAN": 235, "r²SCAN": 227}, "elastic_constants_in_HSE06_GPa": {"C11": 528, "C12": 115, "C13": 58, "C33": 577, "C44": 171, "C66": 207}, "band_gap_eV": {"HSE06": 3.15, "DD-r²SCAN": 3.51, "r²SCAN": 2.61}, "gap_under_pressure_meV_per_GPa": {"HSE06": 2.4, "DD-r²SCAN": 3.0, "r²SCAN": 2.3, "G₀W₀": 4.4}, "dipole_to_add_per_unit_charge_for_the_conduction_band_in_HSE06_eV": [-2.6, -2.6, 6.7, 0.0, 0.0, 0.0]}, "states": [{"charge": 2, "net_spin_μB": 0, "structure_in_HSE06": {"point_group_within_0.1_Å": "3m", "in_words": "One Fe lies between the sites, with 3 Si at 2.11 Å, 6 C at 2.12 to 2.17 Å and 3 Si at 2.61 Å.", "nearest_atoms_Å": ["Fe 0.00 0.00 0.00", "Si 0.00 -1.97 -0.76", "Si 1.71 0.98 -0.76", "Si -1.71 0.98 -0.76", "C 0.00 -1.76 1.18", "C 1.52 0.88 1.18", "C -1.52 0.88 1.18", "C 0.00 1.75 -1.29", "C 1.51 -0.87 -1.29", "C -1.51 -0.87 -1.29", "Si 0.00 1.83 1.87", "Si 1.58 -0.91 1.87", "Si -1.58 -0.91 1.87"]}, "Bader_charges_and_volumes_in_HSE06": "Fe +0.47 e and 8.3 Å³; the perfect host's C -2.87 e and 16.3 Å³; the perfect host's Si +2.87 e and 4.3 Å³", "elastic_dipole_eV": {"HSE06": [11.8, 11.8, -1.8, 0.0, 0.0, 0.0], "DD-r²SCAN": [12.1, 12.1, -1.5, 0.0, 0.0, 0.0], "r²SCAN": [12.3, 12.3, -1.1, 0.0, 0.0, 0.0]}, "relaxation_volume_Å3": {"HSE06": 4.9, "DD-r²SCAN": 5.1, "r²SCAN": 5.5}, "relaxation_volume_with_the_Fermi_level_at_the_conduction_band_Å3": {"HSE06": 5.7, "DD-r²SCAN": 6.1, "r²SCAN": 6.2}, "slopes_of_the_formation_energy": {"meV_per_%_of_biaxial_strain": {"(0 0 1)": {"HSE06": -239, "DD-r²SCAN": -245, "r²SCAN": -247}}, "meV_per_%_of_strain_under_uniaxial_stress": {"[1 0 0]": {"HSE06": -95, "DD-r²SCAN": -98, "r²SCAN": -99}}}}, {"charge": 1, "net_spin_μB": 3, "structure_in_HSE06": {"point_group_within_0.04_Å": "3m", "in_words": "One Fe lies between the sites, with 3 C at 2.08 Å, 3 Si at 2.15 Å, 3 C at 2.36 Å and 3 Si at 2.48 Å. The largest moments, in μB, are 2.47 on Fe.", "nearest_atoms_Å": ["Fe 0.00 0.00 0.00", "C 0.00 -1.82 1.02", "C 1.57 0.91 1.02", "C -1.57 0.91 1.02", "Si 0.00 -1.92 -0.98", "Si 1.66 0.96 -0.98", "Si -1.66 0.96 -0.98", "C 0.00 1.79 -1.54", "C 1.55 -0.90 -1.54", "C -1.55 -0.90 -1.54", "Si 0.00 1.84 1.66", "Si 1.59 -0.92 1.66", "Si -1.59 -0.92 1.66"]}, "Bader_charges_and_volumes_in_HSE06": "Fe +0.42 e and 8.5 Å³", "elastic_dipole_eV": {"HSE06": [16.0, 16.0, 8.2, 0.0, 0.0, 0.0], "DD-r²SCAN": [16.3, 16.3, 8.8, 0.0, 0.0, 0.0], "r²SCAN": [15.8, 15.8, 8.6, 0.0, 0.0, 0.0]}, "relaxation_volume_Å3": {"HSE06": 9.2, "DD-r²SCAN": 9.4, "r²SCAN": 9.4}, "relaxation_volume_with_the_Fermi_level_at_the_conduction_band_Å3": {"HSE06": 9.6, "DD-r²SCAN": 9.8, "r²SCAN": 9.8}, "slopes_of_the_formation_energy": {"meV_per_%_of_biaxial_strain": {"(0 0 1)": {"HSE06": -304, "DD-r²SCAN": -309, "r²SCAN": -301}}, "meV_per_%_of_strain_under_uniaxial_stress": {"[1 0 0]": {"HSE06": -120, "DD-r²SCAN": -123, "r²SCAN": -120}}}}, {"charge": 0, "net_spin_μB": 2, "structure_in_HSE06": {"point_group_within_0.04_Å": "3m", "in_words": "One Fe lies between the sites, with 1 C at 1.83 Å, 3 C at 2.05 Å and 6 Si at 2.21 to 2.33 Å. The largest moments, in μB, are 1.58 on Fe and 0.20 on C.", "nearest_atoms_Å": ["Fe 0.00 0.00 0.00", "C 0.00 0.00 -1.83", "C -1.62 -0.94 0.83", "C 0.00 1.87 0.83", "C 1.62 -0.94 0.83", "Si -1.65 -0.95 -1.12", "Si 0.00 1.91 -1.12", "Si 1.65 -0.95 -1.12", "Si -1.58 0.91 1.44", "Si 0.00 -1.82 1.44", "Si 1.58 0.91 1.44"]}, "Bader_charges_and_volumes_in_HSE06": "Fe +0.03 e and 9.7 Å³", "elastic_dipole_eV": {"HSE06": [14.9, 14.9, 12.2, 0.0, 0.0, 0.0], "DD-r²SCAN": [15.2, 15.2, 12.1, 0.0, 0.0, 0.0], "r²SCAN": [14.7, 14.7, 11.9, 0.0, 0.0, 0.0]}, "relaxation_volume_Å3": {"HSE06": 9.6, "DD-r²SCAN": 9.7, "r²SCAN": 9.7}, "slopes_of_the_formation_energy": {"meV_per_%_of_biaxial_strain": {"(0 0 1)": {"HSE06": -273, "DD-r²SCAN": -283, "r²SCAN": -272}}, "meV_per_%_of_strain_under_uniaxial_stress": {"[1 0 0]": {"HSE06": -108, "DD-r²SCAN": -113, "r²SCAN": -109}}}}], "levels": [{"transition": "(+2/+1)", "above_the_valence_band_eV": {"HSE06": 0.93, "DD-r²SCAN": 0.99, "r²SCAN": 0.8}, "growth_of_its_distance_from_the_valence_band_meV_per_GPa": {"HSE06": 27, "DD-r²SCAN": 26, "r²SCAN": 25}, "growth_of_its_distance_from_the_conduction_band_meV_per_GPa": {"HSE06": -24, "DD-r²SCAN": -23, "r²SCAN": -22}}, {"transition": "(+1/0)", "above_the_valence_band_eV": {"HSE06": 1.96, "DD-r²SCAN": 2.06, "r²SCAN": 1.11}, "growth_of_its_distance_from_the_valence_band_meV_per_GPa": {"HSE06": 3, "DD-r²SCAN": 2, "r²SCAN": 2}, "growth_of_its_distance_from_the_conduction_band_meV_per_GPa": {"HSE06": 0, "DD-r²SCAN": 1, "r²SCAN": 1}}], "agreement_of_the_methods": "Each of the defect's volumes and slopes has 3 methods. Of the 13 that aren't close to zero, they agree on every sign, and their range is a median 4% of the largest size. They agree on the order of the charges' volumes.", "series_in_HSE06": {"hydrostatic_pressure": {"volume_change_%": [-1.5, 0.0, 1.5], "pressure_GPa": [3.6, 0.0, -3.38], "band_gap_eV": [3.154, 3.146, 3.137], "charge_+2": {"change_in_formation_energy_meV": [111, 0, -105], "the_same_at_the_conduction_band_meV": [127, 0, -123], "mean_distance_from_Fe_to_its_3_nearest_Si_Å": [2.102, 2.109, 2.116]}, "charge_+1": {"change_in_formation_energy_meV": [205, 0, -197], "the_same_at_the_conduction_band_meV": [213, 0, -206], "mean_distance_from_Fe_to_its_3_nearest_C_Å": [2.075, 2.084, 2.094]}, "charge_0": {"change_in_formation_energy_meV": [214, 0, -205], "mean_distance_from_Fe_to_its_4_nearest_C_Å": [1.983, 1.993, 2.003]}, "(+2/+1)_above_the_valence_band_eV": [1.025, 0.931, 0.839], "(+1/0)_above_the_valence_band_eV": [1.968, 1.958, 1.95]}, "biaxial_strain_on_(0 0 1)": {"strain_%": [-2.0, -1.0, 0.0, 1.0, 2.0], "stress_GPa": [-13.71, -6.58, 0.0, 6.06, 11.62], "volume_change_per_unit_strain": 1.8, "band_gap_eV": [2.986, 3.073, 3.146, 3.145, 3.042], "rise_of_the_valence_top_beyond_its_mean_slope_meV": [14, 3, 0, 62, 158], "charge_+2": {"change_in_formation_energy_meV": [534, 253, 0, -110, -140], "the_same_at_the_conduction_band_meV": [214, 107, 0, -111, -348], "mean_distance_from_Fe_to_its_3_nearest_Si_Å": [2.083, 2.096, 2.109, 2.123, 2.136]}, "charge_+1": {"change_in_formation_energy_meV": [649, 314, 0, -236, -425], "the_same_at_the_conduction_band_meV": [489, 241, 0, -236, -529], "mean_distance_from_Fe_to_its_3_nearest_C_Å": [2.052, 2.068, 2.084, 2.1, 2.117]}, "charge_0": {"change_in_formation_energy_meV": [559, 276, 0, -270, -534], "mean_distance_from_Fe_to_its_4_nearest_C_Å": [1.971, 1.982, 1.993, 2.004, 2.016]}, "(+2/+1)_above_the_valence_band_eV": [1.046, 0.991, 0.931, 0.805, 0.646], "(+1/0)_above_the_valence_band_eV": [1.869, 1.921, 1.958, 1.923, 1.849]}, "uniaxial_stress_along_[1 0 0]": {"strain_%": [-1.0, 0.0, 1.0], "stress_GPa": [-5.12, 0.0, 4.87], "volume_change_per_unit_strain": 0.71, "band_gap_eV": [3.04, 3.146, 3.068], "rise_of_the_valence_top_beyond_its_mean_slope_meV": [55, 0, 50], "charge_+2": {"change_in_formation_energy_meV": [205, 0, 5], "the_same_at_the_conduction_band_meV": [-6, 0, -151], "mean_distance_from_Fe_to_its_3_nearest_Si_Å": [2.104, 2.109, 2.114]}, "charge_+1": {"change_in_formation_energy_meV": [175, 0, -71], "the_same_at_the_conduction_band_meV": [69, 0, -149], "mean_distance_from_Fe_to_its_3_nearest_C_Å": [2.078, 2.084, 2.09]}, "charge_0": {"change_in_formation_energy_meV": [106, 0, -110], "mean_distance_from_Fe_to_its_4_nearest_C_Å": [1.989, 1.993, 1.997]}, "(+2/+1)_above_the_valence_band_eV": [0.9, 0.931, 0.855], "(+1/0)_above_the_valence_band_eV": [1.889, 1.958, 1.919]}}, "run_times": ["HSE06 relaxation and search for lower states of the perfect supercell, in the DFT code (400 atoms): 36 s on one H200.", "HSE06 relaxation and search for lower states, in the DFT code, 3 runs (401 atoms): 42 to 51 s each on one H200.", "HSE06 relaxations and searches for lower states under strain of the perfect supercell, in the DFT code, 3 runs (400 atoms): 63 to 113 s each on one H200.", "HSE06 relaxations and searches for lower states under strain, in the DFT code, 3 runs (401 atoms): 277 to 426 s each on one H200.", "DD-r²SCAN relaxation and search for lower states of the perfect supercell, in the DFT code (400 atoms): 55 s on one H200.", "DD-r²SCAN relaxation and search for lower states, in the DFT code, 3 runs (401 atoms): 69 to 119 s each on one H200.", "r²SCAN relaxation and search for lower states of the perfect supercell, in the DFT code (400 atoms): 135 s on 16 vCPUs (AMD EPYC).", "r²SCAN relaxation and search for lower states, in the DFT code, 3 runs (401 atoms): 204 to 463 s each on 16 vCPUs (AMD EPYC)."]}